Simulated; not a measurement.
{"reaction": "AlHF2 + SiH4 → AlH2F + SiH3F", "what": "Exchange of ligands in the gas: F on Al changes places with H on the Si of SiH4.", "about": "One reaction of two uncharged molecules in the gas. The first is a precursor for atomic layer or chemical vapour deposition, a fragment of one or the product of its earlier exchanges, and the other a co-reactant, etchant, by-product or radical that it may meet. Such reactions run where doses overlap, and are only analogues of those on a surface. The reaction was listed by rule, so the same pair may react faster in another way, and its molecules may never have been made. Each is taken as a monomer, though some, such as BH3 and many of Al's, dimerise. Formulas show which atoms are joined, and no multiple bonds.", "method": {"program": "PySCF 2.15.1, in Gaussian basis sets with density fitting. Elements beyond Kr have scalar-relativistic core potentials, and lighter ones no relativity.", "search": "The learned potential OrbMol-v2 searched each molecule's shapes, conformers and spins. It sought the path from random guesses with the bonds half made, and by drawing the free molecules together, and followed each saddle down on both sides. Isomers of one complex are taken to interconvert freely.", "structures": "The lowest few forms of each molecule and the lowest path's saddles were relaxed in ωB97X-D3(BJ), in def2-TZVP with def2-SVP on C and H. So were that path's intermediates, and the reactants' complex and the deepest one where the potential binds them by over 34 kJ/mol, in one whole spin. That functional also gave the harmonic vibrations (by finite differences), the dipoles, the Mayer bond orders and the Hirshfeld charges, whose free atoms are spherical, spin-restricted Hartree–Fock ones.", "energies": "Single points on those structures in def2-TZVPD, with no counterpoise correction. ωB97M-V is the main method, and each molecule has the spin that is lowest in it. Open shells are unrestricted, and so is a singlet saddle, pair's complex or molecule with a partly filled d shell, where ωB97X-D3(BJ) finds that lower. Those states were tested for stability only in that functional, from which the others start. The d⁰ molecules of Cr, Ru and Os were tested too, unless a doubt says otherwise, but are taken as open shells only where all four functionals prefer that by 8 kJ/mol or more, since exact exchange favours it. Other singlet molecules are restricted and untested. r²SCAN has no exact exchange, and usually puts barriers too low. Spin–orbit coupling is left out, but for the levels of free O, OH and halogen atoms, which are from separate first-order PBE0 runs in our DFT code.", "CCSD(T)": "On restricted Hartree–Fock orbitals with a frozen core, in def2-TZVPP, plus MP2's change on going to def2-QZVPP. It isn't extrapolated to a complete basis. Transition metals' outer s and p shells, and the d shells of Ga to Br and In to I, are correlated in these valence bases with no counterpoise correction, which overbinds their saddles and complexes (by up to 26 kJ/mol, or 39%, in a few tests in MP2).", "thermal_terms": "Ideal gases at 1 bar, of rigid rotors with unscaled harmonic vibrations, each in one conformer. The entropy of modes under about 100 cm⁻¹ is damped by Grimme's formula. All the methods share these terms.", "rates": "Transition-state theory from the free reactants over each saddle, with Eckart's tunnelling. That is in series with their meeting, as hard spheres 5 Å across, and with the products' parting, by detailed balance with such a meeting (or for a single product, with its falling apart at kT/h). They're forward rates, in the limit of high pressure, with any complex in a steady state. An error of 10 kJ/mol changes one eightfold at 300 °C. The shared entropies' error can be tenfold too, and isn't in the spread."}, "known_errors": ["Against measurements on small molecules, ωB97M-V missed three of our five marks. Its reaction enthalpies are off by 7 kJ/mol on average (8%) in 27 cases with no transition metal, which passed, and by 20 (24%) in 14 with one, which missed. Its 16 rates of abstraction are off threefold on average, which passed. Its 12 other rates are off twentyfold, and their changes between like cases by 106%, which missed. The worst are its only two of transition metals: Ti(NMe2)4 with NH3 is ten million times too slow, for no known reason, and Fe(CO)4 with H2, which changes spin, 20,000 times too fast. Its 20 activation energies are off by 7 kJ/mol (42%), which missed. In that order CCSD(T), which lacks that Ti case, is off by 6%, 16%, elevenfold, eightfold and 21%. Four more cases have no calculated rate. Nearly all the rates are of silanes and germanes, and none is of Mo, W, Ru, Rh or Ir, nor of an exchange between centres, a silylation, an addition to an oxo or a transfer of O.", "In 47 random cases with a rate, most of them small, a separate search from other random starts gave one over ten times higher in 1 (2%), by 300,000 times, and over ten times lower in 2.", "DFT refines only the potential's lowest saddle for a stage, unless that fails. "], "molecules": {"AlHF2": {"spin": "singlet", "reacting_bonds": ["Al–F 1.65 Å, order 1.11"], "charges_e": ["Al +0.72"], "dipole_D": 1.37, "symmetry_number": 2}, "SiH4": {"spin": "singlet", "reacting_bonds": ["Si–H 1.48 Å, order 0.96"], "charges_e": ["Si +0.29"], "dipole_D": 0.0, "symmetry_number": 12}, "AlH2F": {"spin": "singlet", "reacting_bonds": ["Al–H 1.58 Å, order 0.96"], "charges_e": ["Al +0.61"], "dipole_D": 1.37, "symmetry_number": 2}, "SiH3F": {"spin": "singlet", "reacting_bonds": ["Si–F 1.61 Å, order 1.06"], "charges_e": ["Si +0.43"], "dipole_D": 1.32, "symmetry_number": 3}}, "reaction_enthalpy_at_298_K_kJ_mol": {"ωB97M-V": 60.4, "PW6B95-D3(BJ)": 61.4, "PBE0-D3(BJ)": 62.5, "r²SCAN-D4": 64.7, "CCSD(T)": 63.5, "range": "4.3 kJ/mol, 7% of their mean size", "signs": "agree"}, "of_which_zero_point_kJ_mol": -0.7, "reaction_entropy_at_298_K_J_mol_K": 10.3, "ωB97M-V_reaction_free_energy_at_1_bar_kJ_mol": {"100 °C": 56.5, "200 °C": 55.5, "300 °C": 54.6, "400 °C": 53.6}, "paths": [{"whole_spin": "singlet", "tries": 192, "path": "The lowest found. A lower one may exist.", "stages": [{"saddle_between": "the reactants' complex and the products' complex, by descents in DFT", "imaginary_mode_cm-1": "314i", "enthalpy_over_the_free_reactants_at_298_K_kJ_mol": {"ωB97M-V": 48.4, "PW6B95-D3(BJ)": 42.8, "PBE0-D3(BJ)": 42.8, "r²SCAN-D4": 40.5, "CCSD(T)": 54.2, "range": "13.7 kJ/mol, 30% of their mean size", "signs": "agree"}, "of_which_zero_point_kJ_mol": 8.8, "entropy_at_298_K_J_mol_K": -138.4, "parting": ["Al–F 1.80 Å, order 0.61", "Si–H 1.74 Å, order 0.45"], "forming": ["Al–H 1.68 Å, order 0.50", "Si–F 1.87 Å, order 0.52"], "other_bonds_between_the_two": ["Al–Si 2.76 Å, order 0.20"], "charge_on_the_first_reactants_atoms_e": -0.05, "structure_Å": "Al 0.00 0.00 0.00; F 1.36 0.00 1.18; F 0.51 0.72 -1.40; H -1.40 0.31 0.63; Si 1.72 -1.83 1.14; H 2.99 -1.44 1.81; H 0.45 -1.62 -0.04; H 0.78 -2.40 2.13; H 2.17 -2.84 0.14"}], "lowest_complexes_found": [{"what": "the products' complex", "enthalpy_over_the_free_reactants_at_298_K_kJ_mol": {"ωB97M-V": 7.1, "PW6B95-D3(BJ)": 7.9, "PBE0-D3(BJ)": 12.4, "r²SCAN-D4": 9.1, "range": "5.3 kJ/mol, 58% of their mean size", "signs": "agree"}, "entropy_at_298_K_J_mol_K": -130.4, "parting": ["Al–F 1.99 Å, order 0.34", "Si–H 4.06 Å, order 0.00"], "forming": ["Al–H 1.58 Å, order 0.96", "Si–F 1.68 Å, order 0.80"], "charge_on_the_first_reactants_atoms_e": -0.12}]}], "rates": {"°C": [100, 200, 300, 400], "log10_rate_constant_cm3_per_molecule_and_s": {"ωB97M-V": [-20.4, -18.9, -17.8, -17.0], "PW6B95-D3(BJ)": [-19.7, -18.2, -17.3, -16.6], "PBE0-D3(BJ)": [-19.7, -18.2, -17.3, -16.6], "r²SCAN-D4": [-19.3, -18.0, -17.1, -16.4], "CCSD(T)": [-21.3, -19.5, -18.3, -17.5], "range": [2.0, 1.5, 1.2, 1.1]}, "ωB97M-V_log10_chance_per_collision": [-11.1, -9.6, -8.6, -7.8], "ωB97M-V_limited_at_300_°C_by": "a saddle", "ωB97M-V_tunnelling_factor_at_the_highest_saddle": [1.0, 1.0, 1.0, 1.0]}, "run_times": ["search over shapes, conformers and spins, with the learned potential OrbMol-v2, 4 runs (4 to 5 atoms): 10 to 16 s each on 4 vCPUs (AMD EPYC, Intel Xeon).", "ωB97X-D3(BJ) relaxations and vibrations, and single points in four functionals, in PySCF, 4 runs (4 to 5 atoms): 22 to 39 s each on 4 vCPUs (AMD EPYC).", "search for a reaction's path, with the learned potential OrbMol-v2, 2 runs (9 atoms): 187 to 344 s each on 16 vCPUs (AMD EPYC).", "ωB97X-D3(BJ) saddle search and vibrations, and single points in four functionals, in PySCF (9 atoms): 268 s on 8 vCPUs (AMD EPYC).", "ωB97X-D3(BJ) relaxation of a complex, its vibrations, and single points in four functionals, in PySCF (9 atoms): 113 s on 8 vCPUs (AMD EPYC).", "CCSD(T) in a triple-zeta basis, and MP2 in that and a quadruple-zeta one, in PySCF (9 atoms): 123 s on 8 vCPUs (AMD EPYC).", "CCSD(T) in a triple-zeta basis, and MP2 in that and a quadruple-zeta one, in PySCF, 4 runs (4 to 5 atoms): 18 to 49 s each on 4 vCPUs (AMD EPYC)."]}